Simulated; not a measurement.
{"material": "amorphous Si₃₉La₃₆Sc₂₅ oxynitride with 30% N", "family": "silicate, aluminate and oxynitride glasses", "design": {"Al": 0, "Mg": 0, "Sr": 0, "La": 36, "Y": 0, "Sc": 25, "Ta": 0, "Ti": 0, "nitrogen": 30}, "nominal_atomic_percent": {"Si": 15.76, "La": 14.55, "Sc": 10.11, "O": 41.7, "N": 17.87}, "method": "One small cell of this glass, which a learned potential quenched from the melt. r²SCAN in the DFT code relaxed the atoms without spin, in a cell whose volume the potential had set, and HSE06 was run on the result. A gap lies between a cell's highest filled and lowest empty levels at Γ, so tail and defect states count. The formation energy is from the elements' crystals and O₂ and N₂ molecules, with no correction. The quench is many orders of magnitude faster than any real melt's, and the glass has no hydrogen or pores, so a deposited film may be denser or lighter. This composition may crystallise, unmix or lose nitrogen when it is really melted.", "check_against_measurements": "None of these values has been checked against measurements.", "atoms_in_the_cell": {"La": 12, "N": 14, "O": 33, "Sc": 8, "Si": 12}, "shows_crystalline_order": false, "formation_energy_ev_per_atom": -2.812, "r2scan_gap_ev": 3.305, "hse06_gap_ev": 4.259, "relaxation": {"converged": true, "steps": 8, "energy_change_ev": -0.203, "largest_force_left_ev_per_angstrom": 0.058}, "structure_from_the_learned_potential": {"cubic_cell_side_angstrom": 10.346, "positions_angstrom": {"La": [[8.598, 7.152, 4.724], [8.303, 4.25, 2.247], [4.14, 4.42, 7.315], [5.111, 9.279, 0.539], [8.193, 0.283, 3.095], [2.385, 8.152, 8.612], [4.222, 1.583, 3.293], [1.764, 9.19, 2.386], [5.969, 7.943, 7.539], [8.629, 7.812, 0.373], [2.775, 1.488, 9.685], [0.704, 10.248, 5.685]], "N": [[6.958, 5.611, 3.804], [4.956, 3.595, 4.699], [2.459, 4.534, 5.534], [0.259, 4.792, 3.722], [7.697, 3.013, 4.502], [4.156, 9.854, 5.683], [2.917, 3.747, 2.762], [8.546, 1.69, 6.832], [6.574, 4.338, 6.534], [6.223, 8.143, 4.956], [10.159, 3.672, 6.227], [4.598, 1.209, 0.943], [4.406, 9.579, 8.542], [8.301, 6.591, 7.356]], "O": [[9.66, 1.221, 9.425], [0.118, 8.37, 7.655], [3.772, 7.002, 6.959], [9.2, 2.065, 1.681], [7.684, 5.815, 0.678], [9.602, 6.936, 2.446], [4.974, 6.492, 1.118], [7.039, 8.615, 2.009], [4.679, 3.405, 9.654], [1.153, 3.599, 9.141], [8.254, 4.172, 8.74], [4.528, 1.793, 7.196], [1.212, 1.542, 1.048], [6.199, 0.66, 4.354], [4.111, 8.7, 2.907], [9.977, 1.713, 4.363], [2.576, 5.716, 9.973], [3.998, 6.039, 3.764], [0.214, 6.157, 8.956], [2.288, 0.343, 7.542], [6.36, 3.339, 1.217], [9.796, 9.908, 1.213], [7.254, 9.003, 9.316], [6.613, 10.222, 6.71], [6.699, 1.547, 9.559], [6.067, 5.753, 8.565], [1.741, 8.486, 4.693], [9.271, 9.31, 4.485], [2.579, 9.304, 0.22], [1.823, 6.754, 2.247], [2.038, 0.949, 3.633], [0.396, 4.961, 1.016], [0.361, 6.242, 6.168]], "Sc": [[6.461, 2.038, 6.162], [5.75, 7.247, 3.041], [3.298, 5.554, 1.674], [5.972, 5.097, 0.111], [1.086, 2.613, 2.955], [9.705, 2.976, 8.142], [7.822, 0.44, 8.437], [3.554, 7.849, 4.986]], "Si": [[3.546, 4.473, 4.217], [5.631, 2.304, 0.161], [9.96, 6.826, 7.529], [1.102, 5.053, 9.84], [0.787, 4.778, 5.402], [9.087, 2.608, 5.447], [0.493, 5.893, 2.463], [10.025, 1.095, 0.658], [7.436, 5.148, 7.744], [6.543, 4.313, 4.801], [3.949, 0.221, 7.216], [5.814, 9.728, 5.309]]}}, "structure_relaxed_by_dft": {"cubic_cell_side_angstrom": 10.346, "positions_angstrom": {"La": [[8.583, 7.175, 4.737], [8.303, 4.233, 2.272], [4.208, 4.394, 7.241], [5.121, 9.294, 0.512], [8.188, 0.317, 3.126], [2.381, 8.12, 8.593], [4.24, 1.623, 3.312], [1.779, 9.196, 2.389], [5.952, 7.931, 7.542], [8.642, 7.81, 0.419], [2.754, 1.471, 9.707], [0.768, 10.286, 5.673]], "N": [[6.975, 5.604, 3.784], [4.943, 3.629, 4.718], [2.442, 4.5, 5.506], [0.235, 4.769, 3.728], [7.676, 2.993, 4.506], [4.156, 9.805, 5.713], [2.912, 3.752, 2.734], [8.52, 1.704, 6.833], [6.588, 4.358, 6.533], [6.219, 8.141, 4.933], [10.124, 3.705, 6.259], [4.588, 1.207, 0.956], [4.383, 9.563, 8.547], [8.318, 6.586, 7.315]], "O": [[9.669, 1.18, 9.431], [0.106, 8.394, 7.606], [3.799, 6.964, 6.936], [9.171, 2.058, 1.667], [7.677, 5.813, 0.706], [9.623, 6.954, 2.492], [4.973, 6.458, 1.091], [7.033, 8.604, 1.994], [4.695, 3.376, 9.626], [1.087, 3.614, 9.166], [8.234, 4.188, 8.767], [4.567, 1.762, 7.185], [1.19, 1.526, 1.079], [6.185, 0.671, 4.394], [4.096, 8.688, 2.847], [9.996, 1.76, 4.374], [2.551, 5.713, 10.001], [4.002, 6.031, 3.733], [0.236, 6.193, 8.944], [2.288, 0.389, 7.544], [6.359, 3.33, 1.197], [9.77, 9.909, 1.239], [7.297, 8.997, 9.317], [6.635, 10.193, 6.723], [6.692, 1.49, 9.579], [6.086, 5.762, 8.569], [1.782, 8.511, 4.706], [9.319, 9.346, 4.456], [2.513, 9.327, 0.197], [1.823, 6.754, 2.248], [2.042, 0.994, 3.657], [0.362, 4.996, 1.02], [0.399, 6.262, 6.16]], "Sc": [[6.496, 1.994, 6.165], [5.768, 7.225, 3.012], [3.293, 5.567, 1.662], [6.009, 5.082, 0.09], [1.083, 2.611, 2.963], [9.655, 2.985, 8.164], [7.83, 0.398, 8.448], [3.577, 7.842, 4.971]], "Si": [[3.528, 4.479, 4.197], [5.621, 2.292, 0.156], [9.969, 6.839, 7.508], [1.074, 5.071, 9.85], [0.777, 4.783, 5.407], [9.081, 2.629, 5.457], [0.49, 5.889, 2.484], [10.006, 1.08, 0.674], [7.452, 5.168, 7.742], [6.542, 4.318, 4.802], [3.945, 0.218, 7.224], [5.807, 9.714, 5.32]]}}, "run_times": ["a learned potential's quench at 7 K/ps in LAMMPS, 4 melts to a run, 4 runs (401 to 403 atoms): 4,331 to 4,398 s each on 4 vCPUs (AMD EPYC).", "a learned potential's quench of 6 small cells in LAMMPS (79 atoms): 200 s on 4 vCPUs (AMD EPYC).", "r²SCAN relaxation, 6 runs (79 to 82 atoms): 32 to 93 s each on 16 vCPUs (AMD EPYC).", "r²SCAN single point, 6 runs (79 to 82 atoms): 8 to 11 s each on 16 vCPUs (AMD EPYC).", "HSE06 single point, 6 runs (79 to 82 atoms): 17 to 35 s each on 16 vCPUs (AMD EPYC, Intel Xeon)."]}